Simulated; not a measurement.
{"series": "On surfaces of AlF₃, a metal atom takes 1 DME", "what_changes": "the face or the site", "about": "These values are gathered from the members' own records, and the series may have further members that aren't given here. A pair of members is compared in the methods that have both. The methods disagree on it if two put it in opposite orders, each by more than any stated margin, and it's otherwise too close to tell if one is within that margin. Signs are counted likewise. A percentage is null where the mean size is within the margin. Agreement between methods doesn't show that they're right.", "quantities": [{"quantity": "the energy to take up the last ligand, in eV", "methods_and_checks": ["A model of a step in thermal atomic layer etching. Materials and reagents are varied systematically, so this pair needn't be a known or workable etch. Each value is the energy of its equation's right side less the left, so a large positive one is a very unfavourable step. What isn't in square brackets is a gas. Each gas is the one written molecule, though some would condense or form dimers, as those of Al and Ga do strongly. Plane-wave PAW DFT, with no zero-point terms. Learned potentials proposed the structures, r²SCAN+rVV10 converged them, and any other method is a single point on those. RPBE has no dispersion term, so can put a state that dispersion binds, as it does a large adsorbed molecule, far too high. This sort of step hasn't been checked against measurements on surfaces. With two or more ligands on the atom, one search alone can miss a far lower form. "], "members": [{"member": "α-AlF₃(01-12) at its fivefold site", "note": "[surface] + DME → [Al with 1 DME]. With 1 DME, 1 of the surface's own F has gone to a new site, and that state's energy includes this, on which the methods can differ much. DME is 1,2-dimethoxyethane.", "r²SCAN+rVV10": -2.75, "HSE06-D3(BJ)": -2.38, "rev-vdW-DF2": -2.25, "RPBE": -0.5, "ωB97M-V": -2.75}, {"member": "α-AlF₃(01-12) at its sixfold site", "note": "[surface] + DME → [Al with 1 DME]. With 1 DME, 1 of the surface's own F has gone to a new site, and that state's energy includes this, on which the methods can differ much. DME is 1,2-dimethoxyethane.", "r²SCAN+rVV10": -2.76, "HSE06-D3(BJ)": -2.39, "rev-vdW-DF2": -2.28, "RPBE": -0.51, "ωB97M-V": -2.77}, {"member": "α-AlF₃(01-12) with one added AlF₃ unit", "note": "[surface] + DME → [Al with 1 DME]. DME is 1,2-dimethoxyethane.", "r²SCAN+rVV10": -2.09, "HSE06-D3(BJ)": -1.89, "rev-vdW-DF2": -1.92, "RPBE": -0.85, "ωB97M-V": -2.14}], "agreement": {"margin": 0.03, "all methods but RPBE": {"on_each_member's_sign": {"agree": 3, "disagree": 0}, "on_each_pair's_order": {"agree": 2, "disagree": 0, "too_close_to_tell": 1}}, "all methods": {"on_each_member's_sign": {"agree": 3, "disagree": 0}, "on_each_pair's_order": {"agree": 0, "disagree": 2, "too_close_to_tell": 1}}, "HSE06-D3(BJ) against r²SCAN+rVV10": {"on_each_member's_sign": {"agree": 3, "disagree": 0}, "on_each_pair's_order": {"agree": 2, "disagree": 0, "too_close_to_tell": 1}, "mean_difference": 0.313, "mean_absolute_difference_as_percent_of_the_mean_size": 12.4, "mean_absolute_difference_in_changes_between_members_as_percent_of_their_mean_size": 25.4}, "rev-vdW-DF2 against r²SCAN+rVV10": {"on_each_member's_sign": {"agree": 3, "disagree": 0}, "on_each_pair's_order": {"agree": 2, "disagree": 0, "too_close_to_tell": 1}, "mean_difference": 0.383, "mean_absolute_difference_as_percent_of_the_mean_size": 15.1, "mean_absolute_difference_in_changes_between_members_as_percent_of_their_mean_size": 49.3}, "ωB97M-V against r²SCAN+rVV10": {"on_each_member's_sign": {"agree": 3, "disagree": 0}, "on_each_pair's_order": {"agree": 2, "disagree": 0, "too_close_to_tell": 1}, "mean_difference": -0.02, "mean_absolute_difference_as_percent_of_the_mean_size": 0.8, "mean_absolute_difference_in_changes_between_members_as_percent_of_their_mean_size": 7.5}, "RPBE against r²SCAN+rVV10": {"on_each_member's_sign": {"agree": 3, "disagree": 0}, "on_each_pair's_order": {"agree": 0, "disagree": 2, "too_close_to_tell": 1}, "mean_difference": 1.91, "mean_absolute_difference_as_percent_of_the_mean_size": 75.5, "mean_absolute_difference_in_changes_between_members_as_percent_of_their_mean_size": 150.7}}}, {"quantity": "the energy for the atom to leave with its ligands, in eV", "methods_and_checks": ["A model of a step in thermal atomic layer etching. Materials and reagents are varied systematically, so this pair needn't be a known or workable etch. Each value is the energy of its equation's right side less the left, so a large positive one is a very unfavourable step. What isn't in square brackets is a gas. Each gas is the one written molecule, though some would condense or form dimers, as those of Al and Ga do strongly. Plane-wave PAW DFT, with no zero-point terms. Learned potentials proposed the structures, r²SCAN+rVV10 converged them, and any other method is a single point on those. RPBE has no dispersion term, so can put a state that dispersion binds, as it does a large adsorbed molecule, far too high. This sort of step hasn't been checked against measurements on surfaces. With two or more ligands on the atom, one search alone can miss a far lower form. "], "members": [{"member": "α-AlF₃(01-12) at its fivefold site", "note": "[Al with 1 DME] → [vacancy] + AlF₃(DME). With 1 DME, 1 of the surface's own F has gone to a new site, and that state's energy includes this, on which the methods can differ much. In r²SCAN+rVV10 the vacancy can heal by 0.7 eV.", "r²SCAN+rVV10": 6.68, "HSE06-D3(BJ)": 6.04, "rev-vdW-DF2": 5.53, "RPBE": 2.83, "ωB97M-V": 6.5}, {"member": "α-AlF₃(01-12) at its sixfold site", "note": "[Al with 1 DME] → [vacancy] + AlF₃(DME). With 1 DME, 1 of the surface's own F has gone to a new site, and that state's energy includes this, on which the methods can differ much. In r²SCAN+rVV10 the vacancy can heal by 0.8 eV.", "r²SCAN+rVV10": 6.75, "HSE06-D3(BJ)": 6.12, "rev-vdW-DF2": 5.61, "RPBE": 2.92, "ωB97M-V": 6.59}, {"member": "α-AlF₃(01-12) with one added AlF₃ unit", "note": "[Al with 1 DME] → [vacancy] + AlF₃(DME).", "r²SCAN+rVV10": 3.83, "HSE06-D3(BJ)": 3.52, "rev-vdW-DF2": 3.29, "RPBE": 1.76, "ωB97M-V": 3.75}], "agreement": {"margin": 0.03, "all methods but RPBE": {"on_each_member's_sign": {"agree": 3, "disagree": 0}, "on_each_pair's_order": {"agree": 3, "disagree": 0}}, "all methods": {"on_each_member's_sign": {"agree": 3, "disagree": 0}, "on_each_pair's_order": {"agree": 3, "disagree": 0}}, "HSE06-D3(BJ) against r²SCAN+rVV10": {"on_each_member's_sign": {"agree": 3, "disagree": 0}, "on_each_pair's_order": {"agree": 3, "disagree": 0}, "mean_difference": -0.527, "mean_absolute_difference_as_percent_of_the_mean_size": 9.2, "mean_absolute_difference_in_changes_between_members_as_percent_of_their_mean_size": 11.3}, "rev-vdW-DF2 against r²SCAN+rVV10": {"on_each_member's_sign": {"agree": 3, "disagree": 0}, "on_each_pair's_order": {"agree": 3, "disagree": 0}, "mean_difference": -0.943, "mean_absolute_difference_as_percent_of_the_mean_size": 16.4, "mean_absolute_difference_in_changes_between_members_as_percent_of_their_mean_size": 20.9}, "ωB97M-V against r²SCAN+rVV10": {"on_each_member's_sign": {"agree": 3, "disagree": 0}, "on_each_pair's_order": {"agree": 3, "disagree": 0}, "mean_difference": -0.14, "mean_absolute_difference_as_percent_of_the_mean_size": 2.4, "mean_absolute_difference_in_changes_between_members_as_percent_of_their_mean_size": 3.4}, "RPBE against r²SCAN+rVV10": {"on_each_member's_sign": {"agree": 3, "disagree": 0}, "on_each_pair's_order": {"agree": 3, "disagree": 0}, "mean_difference": -3.25, "mean_absolute_difference_as_percent_of_the_mean_size": 56.5, "mean_absolute_difference_in_changes_between_members_as_percent_of_their_mean_size": 61.0}}}, {"quantity": "the energy of the whole removal from this site, in eV", "methods_and_checks": ["A model of a step in thermal atomic layer etching. Materials and reagents are varied systematically, so this pair needn't be a known or workable etch. Each value is the energy of its equation's right side less the left, so a large positive one is a very unfavourable step. What isn't in square brackets is a gas. Each gas is the one written molecule, though some would condense or form dimers, as those of Al and Ga do strongly. Plane-wave PAW DFT, with no zero-point terms. Learned potentials proposed the structures, r²SCAN+rVV10 converged them, and any other method is a single point on those. RPBE has no dispersion term, so can put a state that dispersion binds, as it does a large adsorbed molecule, far too high. This sort of step hasn't been checked against measurements on surfaces. With two or more ligands on the atom, one search alone can miss a far lower form. "], "members": [{"member": "α-AlF₃(01-12) at its fivefold site", "note": "[surface] + DME → [vacancy] + AlF₃(DME). In r²SCAN+rVV10 the vacancy can heal by 0.7 eV.", "r²SCAN+rVV10": 3.92, "HSE06-D3(BJ)": 3.66, "rev-vdW-DF2": 3.27, "RPBE": 2.33, "ωB97M-V": 3.75}, {"member": "α-AlF₃(01-12) at its sixfold site", "note": "[surface] + DME → [vacancy] + AlF₃(DME). In r²SCAN+rVV10 the vacancy can heal by 0.8 eV.", "r²SCAN+rVV10": 3.99, "HSE06-D3(BJ)": 3.73, "rev-vdW-DF2": 3.33, "RPBE": 2.42, "ωB97M-V": 3.81}, {"member": "α-AlF₃(01-12) with one added AlF₃ unit", "note": "[surface] + DME → [vacancy] + AlF₃(DME).", "r²SCAN+rVV10": 1.74, "HSE06-D3(BJ)": 1.62, "rev-vdW-DF2": 1.37, "RPBE": 0.91, "ωB97M-V": 1.61}], "agreement": {"margin": 0.03, "all methods but RPBE": {"on_each_member's_sign": {"agree": 3, "disagree": 0}, "on_each_pair's_order": {"agree": 3, "disagree": 0}}, "all methods": {"on_each_member's_sign": {"agree": 3, "disagree": 0}, "on_each_pair's_order": {"agree": 3, "disagree": 0}}, "HSE06-D3(BJ) against r²SCAN+rVV10": {"on_each_member's_sign": {"agree": 3, "disagree": 0}, "on_each_pair's_order": {"agree": 3, "disagree": 0}, "mean_difference": -0.213, "mean_absolute_difference_as_percent_of_the_mean_size": 6.6, "mean_absolute_difference_in_changes_between_members_as_percent_of_their_mean_size": 6.2}, "rev-vdW-DF2 against r²SCAN+rVV10": {"on_each_member's_sign": {"agree": 3, "disagree": 0}, "on_each_pair's_order": {"agree": 3, "disagree": 0}, "mean_difference": -0.56, "mean_absolute_difference_as_percent_of_the_mean_size": 17.4, "mean_absolute_difference_in_changes_between_members_as_percent_of_their_mean_size": 12.9}, "ωB97M-V against r²SCAN+rVV10": {"on_each_member's_sign": {"agree": 3, "disagree": 0}, "on_each_pair's_order": {"agree": 3, "disagree": 0}, "mean_difference": -0.16, "mean_absolute_difference_as_percent_of_the_mean_size": 5.0, "mean_absolute_difference_in_changes_between_members_as_percent_of_their_mean_size": 2.2}, "RPBE against r²SCAN+rVV10": {"on_each_member's_sign": {"agree": 3, "disagree": 0}, "on_each_pair's_order": {"agree": 3, "disagree": 0}, "mean_difference": -1.33, "mean_absolute_difference_as_percent_of_the_mean_size": 41.3, "mean_absolute_difference_in_changes_between_members_as_percent_of_their_mean_size": 33.8}}}]}